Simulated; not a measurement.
{"series": "Selective deposition: Zr(NMe₂)₄ [tetrakis(dimethylamido)zirconium] on a layer of aniline on each surface", "what_changes": "the surface", "about": "These values are gathered from the members' own records, and the series may have further members that aren't given here. A pair of members is compared in the methods that have both. The methods disagree on it if two put it in opposite orders, each by more than any stated margin, and it's otherwise too close to tell if one is within that margin. Signs are counted likewise. A percentage is null where the mean size is within the margin. Agreement between methods doesn't show that they're right.", "quantities": [{"quantity": "the whole precursor's adsorption energy on the full layer, in eV", "methods_and_checks": ["Plane-wave PAW DFT on slabs in the DFT code. Learned potentials proposed the structures, r²SCAN+rVV10 converged them, and any other method is a single point on those. Energies have no zero-point terms. Each member has the fastest of its searched reactions, by transition-state theory at 250 °C and 10 Pa, so the sort can change along the series. A product can fall back until its by-product leaves, or until a further step uses it up, which is assumed to take a second. An H atom that splits off an arriving molecule on a metal is assumed not to return. The layer is one packing in a small periodic cell, on an ideal slab, and a missing molecule repeats in every cell. A real layer has a range of gaps, and boundaries and dirt, and can spread aside to make room. A co-reactant can also change it, as by hydrolysing a silane's remaining ligands. So these numbers don't say whether a real film grows. No barrier in a layer has been checked against a measurement. Forty cases on layers were searched again, from another seed and with twice the effort. In r²SCAN+rVV10, 76 bound states moved by 0.06 eV on average (5% of the binding), and three were lower by 0.2 to 0.9 eV. 126 reactions' tops moved by 0.15 eV (13% of their mean distance from the gas's level): 12 were lower by 0.2 to 1.3 eV, and 14 higher by 0.2 to 1.0. So the fastest rate at 250 °C moved over a hundredfold on 17 of 75 faces. Both searches share their potentials and their rules for sites, and can miss the same path. These are calculated steps on ideal slabs, and no forecast of whether or where a film grows, even where the methods agree. A rule that we built on such steps called 22 of 50 published cases of selective deposition rightly (44%), where always saying “no selectivity” gets 25."], "members": [{"member": "bare Cu(111)", "r²SCAN+rVV10": -0.58, "rev-vdW-DF2": -0.52, "optB88-vdW": -0.78}, {"member": "bare TiN(100)", "r²SCAN+rVV10": -0.69, "rev-vdW-DF2": -0.58, "optB88-vdW": -0.86}, {"member": "bare W(110)", "r²SCAN+rVV10": -1.01, "rev-vdW-DF2": -0.85, "optB88-vdW": -1.17}, {"member": "hydroxylated monoclinic ZrO₂(-111), with 4.5 bridging OH per nm²", "r²SCAN+rVV10": -0.99, "rev-vdW-DF2": -0.84, "optB88-vdW": -1.24, "HSE06-D3(BJ)": -1.13, "ωB97M-V": -1.09}], "agreement": {"margin": 0.1, "all methods": {"on_each_member's_sign": {"agree": 4, "disagree": 0}, "on_each_pair's_order": {"agree": 4, "disagree": 0, "too_close_to_tell": 2}}, "rev-vdW-DF2 against r²SCAN+rVV10": {"on_each_member's_sign": {"agree": 4, "disagree": 0}, "on_each_pair's_order": {"agree": 4, "disagree": 0, "too_close_to_tell": 2}, "mean_difference": 0.12, "mean_absolute_difference_as_percent_of_the_mean_size": 14.7, "mean_absolute_difference_in_changes_between_members_as_percent_of_their_mean_size": 21.4}, "optB88-vdW against r²SCAN+rVV10": {"on_each_member's_sign": {"agree": 4, "disagree": 0}, "on_each_pair's_order": {"agree": 4, "disagree": 0, "too_close_to_tell": 2}, "mean_difference": -0.195, "mean_absolute_difference_as_percent_of_the_mean_size": 23.9, "mean_absolute_difference_in_changes_between_members_as_percent_of_their_mean_size": 18.9}}}, {"quantity": "the whole precursor's adsorption energy on the layer with one molecule missing, in eV", "methods_and_checks": ["Plane-wave PAW DFT on slabs in the DFT code. Learned potentials proposed the structures, r²SCAN+rVV10 converged them, and any other method is a single point on those. Energies have no zero-point terms. Each member has the fastest of its searched reactions, by transition-state theory at 250 °C and 10 Pa, so the sort can change along the series. A product can fall back until its by-product leaves, or until a further step uses it up, which is assumed to take a second. An H atom that splits off an arriving molecule on a metal is assumed not to return. The layer is one packing in a small periodic cell, on an ideal slab, and a missing molecule repeats in every cell. A real layer has a range of gaps, and boundaries and dirt, and can spread aside to make room. A co-reactant can also change it, as by hydrolysing a silane's remaining ligands. So these numbers don't say whether a real film grows. No barrier in a layer has been checked against a measurement. Forty cases on layers were searched again, from another seed and with twice the effort. In r²SCAN+rVV10, 76 bound states moved by 0.06 eV on average (5% of the binding), and three were lower by 0.2 to 0.9 eV. 126 reactions' tops moved by 0.15 eV (13% of their mean distance from the gas's level): 12 were lower by 0.2 to 1.3 eV, and 14 higher by 0.2 to 1.0. So the fastest rate at 250 °C moved over a hundredfold on 17 of 75 faces. Both searches share their potentials and their rules for sites, and can miss the same path. These are calculated steps on ideal slabs, and no forecast of whether or where a film grows, even where the methods agree. A rule that we built on such steps called 22 of 50 published cases of selective deposition rightly (44%), where always saying “no selectivity” gets 25."], "members": [{"member": "bare Cu(111)", "r²SCAN+rVV10": -0.6, "rev-vdW-DF2": -0.53, "optB88-vdW": -0.82}, {"member": "bare TiN(100)", "r²SCAN+rVV10": -0.77, "rev-vdW-DF2": -0.66, "optB88-vdW": -0.99}, {"member": "bare W(110)", "r²SCAN+rVV10": -1.04, "rev-vdW-DF2": -0.86, "optB88-vdW": -1.13}, {"member": "hydroxylated monoclinic ZrO₂(-111), with 4.5 bridging OH per nm²", "r²SCAN+rVV10": -2.15, "rev-vdW-DF2": -1.59, "optB88-vdW": -2.07, "HSE06-D3(BJ)": -2.31, "ωB97M-V": -2.46}], "agreement": {"margin": 0.1, "all methods": {"on_each_member's_sign": {"agree": 4, "disagree": 0}, "on_each_pair's_order": {"agree": 6, "disagree": 0}}, "rev-vdW-DF2 against r²SCAN+rVV10": {"on_each_member's_sign": {"agree": 4, "disagree": 0}, "on_each_pair's_order": {"agree": 6, "disagree": 0}, "mean_difference": 0.23, "mean_absolute_difference_as_percent_of_the_mean_size": 20.2, "mean_absolute_difference_in_changes_between_members_as_percent_of_their_mean_size": 31.3}, "optB88-vdW against r²SCAN+rVV10": {"on_each_member's_sign": {"agree": 4, "disagree": 0}, "on_each_pair's_order": {"agree": 6, "disagree": 0}, "mean_difference": -0.112, "mean_absolute_difference_as_percent_of_the_mean_size": 13.4, "mean_absolute_difference_in_changes_between_members_as_percent_of_their_mean_size": 20.9}}}, {"quantity": "the energy of the fastest reaction's top on the layer with one molecule missing, from the reactants, in eV", "methods_and_checks": ["Plane-wave PAW DFT on slabs in the DFT code. Learned potentials proposed the structures, r²SCAN+rVV10 converged them, and any other method is a single point on those. Energies have no zero-point terms. Each member has the fastest of its searched reactions, by transition-state theory at 250 °C and 10 Pa, so the sort can change along the series. A product can fall back until its by-product leaves, or until a further step uses it up, which is assumed to take a second. An H atom that splits off an arriving molecule on a metal is assumed not to return. The layer is one packing in a small periodic cell, on an ideal slab, and a missing molecule repeats in every cell. A real layer has a range of gaps, and boundaries and dirt, and can spread aside to make room. A co-reactant can also change it, as by hydrolysing a silane's remaining ligands. So these numbers don't say whether a real film grows. No barrier in a layer has been checked against a measurement. Forty cases on layers were searched again, from another seed and with twice the effort. In r²SCAN+rVV10, 76 bound states moved by 0.06 eV on average (5% of the binding), and three were lower by 0.2 to 0.9 eV. 126 reactions' tops moved by 0.15 eV (13% of their mean distance from the gas's level): 12 were lower by 0.2 to 1.3 eV, and 14 higher by 0.2 to 1.0. So the fastest rate at 250 °C moved over a hundredfold on 17 of 75 faces. Both searches share their potentials and their rules for sites, and can miss the same path. These are calculated steps on ideal slabs, and no forecast of whether or where a film grows, even where the methods agree. A rule that we built on such steps called 22 of 50 published cases of selective deposition rightly (44%), where always saying “no selectivity” gets 25."], "members": [{"member": "bare Cu(111)", "note": "Zr(NMe₂)₄ → C₈H₂₃N₄Zr* + H*, by C–H scission.", "r²SCAN+rVV10": 0.91, "rev-vdW-DF2": 1.29, "optB88-vdW": 0.91}, {"member": "bare TiN(100)", "note": "[C₆H₆N]* + Zr(NMe₂)₄ → NMe₂* + [C₆H₆N]Zr(NMe₂)₃*, where the inhibitor's group is in square brackets. Its product has no bond to the surface, and may desorb. Somewhere on its path other bonds changed too, or an inhibitor was pushed up.", "r²SCAN+rVV10": 0.72, "rev-vdW-DF2": 1.06, "optB88-vdW": 0.59}, {"member": "bare W(110)", "note": "Zr(NMe₂)₄ → C₈H₂₃N₄Zr* + H*, by C–H scission.", "r²SCAN+rVV10": -0.41, "rev-vdW-DF2": -0.22, "optB88-vdW": -0.41}, {"member": "hydroxylated monoclinic ZrO₂(-111), with 4.5 bridging OH per nm²", "note": "O–H* + Zr(NMe₂)₄ → O–Zr(NMe₂)₃* + HNMe₂. Somewhere on its path other bonds changed too, or an inhibitor was pushed up.", "r²SCAN+rVV10": -2.12, "rev-vdW-DF2": -1.61, "optB88-vdW": -2.12, "HSE06-D3(BJ)": -2.29, "ωB97M-V": -2.37}], "agreement": {"margin": 0.1, "all methods": {"on_each_member's_sign": {"agree": 4, "disagree": 0}, "on_each_pair's_order": {"agree": 6, "disagree": 0}}, "rev-vdW-DF2 against r²SCAN+rVV10": {"on_each_member's_sign": {"agree": 4, "disagree": 0}, "on_each_pair's_order": {"agree": 6, "disagree": 0}, "mean_difference": 0.355, "mean_absolute_difference_as_percent_of_the_mean_size": 34.1, "mean_absolute_difference_in_changes_between_members_as_percent_of_their_mean_size": 9.8}, "optB88-vdW against r²SCAN+rVV10": {"on_each_member's_sign": {"agree": 4, "disagree": 0}, "on_each_pair's_order": {"agree": 6, "disagree": 0}, "mean_difference": -0.0325, "mean_absolute_difference_as_percent_of_the_mean_size": 3.1, "mean_absolute_difference_in_changes_between_members_as_percent_of_their_mean_size": 3.8}}}, {"quantity": "the energy of the fastest reaction's top on the full layer, from the reactants, in eV", "methods_and_checks": ["Plane-wave PAW DFT on slabs in the DFT code. Learned potentials proposed the structures, r²SCAN+rVV10 converged them, and any other method is a single point on those. Energies have no zero-point terms. Each member has the fastest of its searched reactions, by transition-state theory at 250 °C and 10 Pa, so the sort can change along the series. A product can fall back until its by-product leaves, or until a further step uses it up, which is assumed to take a second. An H atom that splits off an arriving molecule on a metal is assumed not to return. The layer is one packing in a small periodic cell, on an ideal slab, and a missing molecule repeats in every cell. A real layer has a range of gaps, and boundaries and dirt, and can spread aside to make room. A co-reactant can also change it, as by hydrolysing a silane's remaining ligands. So these numbers don't say whether a real film grows. No barrier in a layer has been checked against a measurement. Forty cases on layers were searched again, from another seed and with twice the effort. In r²SCAN+rVV10, 76 bound states moved by 0.06 eV on average (5% of the binding), and three were lower by 0.2 to 0.9 eV. 126 reactions' tops moved by 0.15 eV (13% of their mean distance from the gas's level): 12 were lower by 0.2 to 1.3 eV, and 14 higher by 0.2 to 1.0. So the fastest rate at 250 °C moved over a hundredfold on 17 of 75 faces. Both searches share their potentials and their rules for sites, and can miss the same path. These are calculated steps on ideal slabs, and no forecast of whether or where a film grows, even where the methods agree. A rule that we built on such steps called 22 of 50 published cases of selective deposition rightly (44%), where always saying “no selectivity” gets 25."], "members": [{"member": "bare TiN(100)", "note": "Zr(NMe₂)₄ → C₈H₂₃N₄Zr* + H*, by C–H scission, on the face's metal atoms.", "r²SCAN+rVV10": 2.33, "rev-vdW-DF2": 2.59, "optB88-vdW": 2.15}, {"member": "bare W(110)", "note": "[C₆H₅N]H* + Zr(NMe₂)₄ → [C₆H₅N]Zr(NMe₂)₃* + HNMe₂, where the inhibitor's group is in square brackets.", "r²SCAN+rVV10": -0.13, "rev-vdW-DF2": 0.19, "optB88-vdW": -0.13}, {"member": "hydroxylated monoclinic ZrO₂(-111), with 4.5 bridging OH per nm²", "note": "O–H* + Zr(NMe₂)₄ → O–Zr(NMe₂)₃* + HNMe₂. Its top is a constrained structure, and no saddle. Somewhere on its path inhibitors have moved across the face, with no barrier calculated for that.", "r²SCAN+rVV10": -0.72, "rev-vdW-DF2": -0.43, "optB88-vdW": -0.86, "HSE06-D3(BJ)": -0.88, "ωB97M-V": -0.78}], "agreement": {"margin": 0.1, "all methods": {"on_each_member's_sign": {"agree": 2, "disagree": 1}, "on_each_pair's_order": {"agree": 3, "disagree": 0}}, "rev-vdW-DF2 against r²SCAN+rVV10": {"on_each_member's_sign": {"agree": 2, "disagree": 1}, "on_each_pair's_order": {"agree": 3, "disagree": 0}, "mean_difference": 0.29, "mean_absolute_difference_as_percent_of_the_mean_size": 27.4, "mean_absolute_difference_in_changes_between_members_as_percent_of_their_mean_size": 2.0}, "optB88-vdW against r²SCAN+rVV10": {"on_each_member's_sign": {"agree": 3, "disagree": 0}, "on_each_pair's_order": {"agree": 3, "disagree": 0}, "mean_difference": -0.107, "mean_absolute_difference_as_percent_of_the_mean_size": 10.1, "mean_absolute_difference_in_changes_between_members_as_percent_of_their_mean_size": 5.9}}}]}